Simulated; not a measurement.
{"subject": "Diffusion of B in place of Si, with one Si vacancy, along the (112)[1-10] symmetric tilt boundary of MoSi2 (C11b)", "series": ["Vacancies, alone or with a guest, diffusing along the (112)[1-10] symmetric tilt boundary of MoSi2 (C11b), in which the moving element changes", "Diffusion of B in place of Si, with one Si vacancy, along grain boundaries of MoSi2 (C11b), in which the boundary changes"], "method": "Plane-wave PAW r²SCAN, at a cutoff of 450 eV, with no spin–orbit coupling, zero-point energy, tunnelling or entropy. The periodic cell has 168 sites and one defect, 9.1 Å from its images. Its size is fixed, as are the atoms at its second boundary, 14.1 Å away. The perfect crystal's cell has 81 sites, and meshes that are about as dense. A learned potential proposed the defect's forms and the hops between them, some of several atoms at once, within about 4.5 Å of the boundary. An optimiser of ours then relaxed on r²SCAN's forces the forms that might be lowest, and the forms and saddles of the lowest routes, aiming at 0.03 eV/Å, on 5 k-points and with a Gaussian smearing of 0.25 eV. Those runs had no spin. It passed by those of the host's hops that the potential, corrected by the case's DFT results, put about 0.3 eV or more under their route's top. Hops in which atoms pass from site to site in a ring round the cell, or that take an antisite about half its width from the rest of the defect, were left out. Each relaxed hop was traced from end to end, in steps that move no atom by more than about 1 Å, so a short one may have no points but its ends and its top. No frequencies were calculated. Each energy is a single point on 24 k-points, with a search for lower electronic states, extrapolated from a smearing of 0.15 eV. There the program solves a few k-points and interpolates to the rest, and the search's trials take a coarser mesh. The other methods are such single points on r²SCAN's deciding structures, on 24 k-points, scaled to their own volume of MoSi2: PBEsol (300 eV, lengths × 0.9978) and RPBE (300 eV, lengths × 1.0101). Lengths, charges and moments are r²SCAN's. A route is a chain of hops that carries B on without end, at least partly along the named direction, and its migration barrier is its highest point over that defect's lowest form. A guest and its vacancy or extra atom travel together, within about half the cell's width, so routes on which they part are left out. Of the host's atoms only Si was sent from site to site, so forms and routes with antisites weren't sought, though any that turned up count. They could raise or lower the barrier. Each migration barrier counts from the lowest state in its own cell, so where the boundary binds the mover it can have a higher one than the crystal and still carry more.", "known_errors": "In random cases without a gap, a second search, twice as hard and on another potential, changed the easiest direction's value by 0.03 eV on average (2% of the mean value), and by over 0.1 eV in 4 of 32, and the other direction's by 0.02 eV on average (1% of the mean value), and by over 0.1 eV in 3 of 32. In tests, mostly of metals' grain boundaries, a new search in a cell of about twice the area changed the easiest direction's value by 0.15 eV on average (8% of the mean value), and by over 0.1 eV in 7 of 12, and the other direction's by 0.13 eV on average (6% of the mean value), and by over 0.1 eV in 3 of 11. One ordered boundary or interface at 0 K isn't a real one, which is more disordered and has many routes. In MoSi2 and WSi2 a defect's energy can converge slowly with the cell's size. So a weak binding's sign may differ at a lower coverage. For Si sites at this twin the two cells' errors mostly cancel, so the perfect crystal's usual cell is kept. ", "lab_check": "Too few measurements could be compared to pass or fail our migration barriers in conducting compounds. The mean error of r²SCAN was 1.56 eV for 3 loosely measured activation energies of guests in films of TiN (205% of their size, with all of ours too high). Such measurements disagree widely, and a film may have open gaps between its grains.", "clean_boundary": {"method": "r²SCAN", "crystal": "C11b", "disorientation_deg": 60.05, "energy_J_m2": 1.623, "excess_volume_A": 0.39, "work_of_separation_J_m2": 3.45, "roomiest_hole_radius_A": 2.3, "roomiest_hole_radius_in_the_bulk_A": 1.73, "repeat_in_coincidence_cells": 1, "found_by": "A search of 1,605 trials on interatomic potentials, ranked by the learned PET-MAD, varied the grains' slide, the boundary's number of atoms and its repeat, at the crystal's composition. r²SCAN relaxed the lowest candidates, and this is the lowest of those that ended soundly, or the simplest that ties with it."}, "in_the_perfect_crystal": [{"defect": "B in place of Si, with one Si vacancy", "searched": {"PET-MAD": {"starts": 42, "forms": 14, "paths": 50}, "r²SCAN": {"forms": 12, "paths": 2, "further_tops_looked_at": 2}}, "forms": [{"form": "A", "B": {"neighbours_A": {"Mo": [2.38, 2.51, 2.51, 2.57, 2.77], "Si": [2.41, 2.56, 2.61, 2.61, 2.66]}, "next_atom_beyond_those_A": 3.16, "Voronoi_volume_A3": 12.6, "from_the_nearest_Si_site_A": 0.15, "Bader_charge_e": -0.57}, "emptiest_Si_site_before_it_was_emptied": {"neighbours_A": {"Si": [2.58, 2.63, 2.63, 2.63, 2.63, 3.2, 3.2, 3.2, 3.2], "Mo": [2.6, 2.6, 2.6, 2.6, 2.62]}, "next_atom_beyond_those_A": 4.11, "Voronoi_volume_A3": 13.4}, "nearest_atom_to_that_site_now_A": 2.47, "B_to_that_A": 5.08, "over_the_lowest_form_eV": {"r²SCAN": 0.0}}, {"form": "B", "B": {"neighbours_A": {"Si": [2.4, 2.61, 2.61, 2.62, 2.62], "Mo": [2.5, 2.51, 2.51, 2.51, 2.76]}, "next_atom_beyond_those_A": 3.19, "Voronoi_volume_A3": 12.6, "from_the_nearest_Si_site_A": 0.14, "Bader_charge_e": -0.56}, "emptiest_Si_site_before_it_was_emptied": {"neighbours_A": {"Si": [2.58, 2.63, 2.63, 2.63, 2.63, 3.2, 3.2, 3.2, 3.2], "Mo": [2.6, 2.6, 2.6, 2.6, 2.62]}, "next_atom_beyond_those_A": 4.11, "Voronoi_volume_A3": 13.4}, "nearest_atom_to_that_site_now_A": 2.46, "B_to_that_A": 6.31, "over_the_lowest_form_eV": {"r²SCAN": 0.04}}, {"form": "C", "B": {"neighbours_A": {"Mo": [2.37, 2.52, 2.52, 2.7, 2.76], "Si": [2.43, 2.44, 2.53, 2.54]}, "next_atom_beyond_those_A": 3.08, "Voronoi_volume_A3": 13.5, "from_the_nearest_Si_site_A": 0.21, "Bader_charge_e": -0.6}, "emptiest_Si_site_before_it_was_emptied": {"neighbours_A": {"Si": [2.58, 2.63, 2.63, 2.63, 2.63, 3.2, 3.2, 3.2, 3.2], "Mo": [2.6, 2.6, 2.6, 2.6, 2.62]}, "next_atom_beyond_those_A": 4.11, "Voronoi_volume_A3": 13.4}, "nearest_atom_to_that_site_now_A": 2.47, "B_to_that_A": 2.84, "over_the_lowest_form_eV": {"r²SCAN": 0.08}}, {"form": "D", "B": {"neighbours_A": {"Si": [2.46, 2.59, 2.59, 2.59, 2.59, 3.19, 3.19, 3.19, 3.19], "Mo": [2.55, 2.55, 2.55, 2.55, 2.58]}, "next_atom_beyond_those_A": 4.06, "Voronoi_volume_A3": 12.7, "from_the_nearest_Si_site_A": 0.07, "Bader_charge_e": -0.53}, "emptiest_Si_site_before_it_was_emptied": {"neighbours_A": {"Si": [2.58, 2.63, 2.63, 2.63, 2.63, 3.2, 3.2, 3.2, 3.2], "Mo": [2.6, 2.6, 2.6, 2.6, 2.62]}, "next_atom_beyond_those_A": 4.11, "Voronoi_volume_A3": 13.4}, "nearest_atom_to_that_site_now_A": 2.47, "B_to_that_A": 5.31, "over_the_lowest_form_eV": {"r²SCAN": 0.09}}, {"form": "E", "B": {"neighbours_A": {"Si": [2.39, 2.46, 2.46, 2.7, 2.7], "Mo": [2.44, 2.44, 2.62, 2.62, 2.77]}, "next_atom_beyond_those_A": 3.2, "Voronoi_volume_A3": 12.7, "from_the_nearest_Si_site_A": 0.2, "Bader_charge_e": -0.61}, "emptiest_Si_site_before_it_was_emptied": {"neighbours_A": {"Si": [2.58, 2.63, 2.63, 2.63, 2.63, 3.2, 3.2, 3.2, 3.2], "Mo": [2.6, 2.6, 2.6, 2.6, 2.62]}, "next_atom_beyond_those_A": 4.11, "Voronoi_volume_A3": 13.4}, "nearest_atom_to_that_site_now_A": 2.46, "B_to_that_A": 3.06, "over_the_lowest_form_eV": {"r²SCAN": 0.1}}, {"form": "F", "B": {"neighbours_A": {"Si": [1.94, 1.94]}, "next_atom_beyond_those_A": 2.35, "Voronoi_volume_A3": 14.6, "from_the_nearest_Si_site_A": 1.64, "Bader_charge_e": -1.54}, "emptiest_Si_site_before_it_was_emptied": {"neighbours_A": {"Si": [2.58, 2.63, 2.63, 2.63, 2.63, 3.2, 3.2, 3.2, 3.2], "Mo": [2.6, 2.6, 2.6, 2.6, 2.62]}, "next_atom_beyond_those_A": 4.11, "Voronoi_volume_A3": 13.4}, "nearest_atom_to_that_site_now_A": 1.68, "B_to_that_A": 1.68, "over_the_lowest_form_eV": {"r²SCAN": 0.24}}], "main_hops": [{"hop": 1, "between_forms": ["E", "F"], "atoms_that_move_A": [["B", 1.59]], "B_at_the_top": {"neighbours_A": {"Si": [1.98, 1.98], "Mo": [2.34, 2.34, 2.52]}, "next_atom_beyond_those_A": 2.99, "Voronoi_volume_A3": 14.4, "Bader_charge_e": -1.37}, "top_over_its_two_ends_eV": {"r²SCAN": [0.14, 0.0]}, "top_over_the_lowest_form_eV": {"r²SCAN": 0.24}}, {"hop": 2, "between_forms": ["C", "E"], "atoms_that_move_A": [["Si", 2.44]], "Si_at_the_top": {"neighbours_A": {"Mo": [2.36, 2.45, 2.69], "Si": [2.39, 2.73, 2.86], "B": [2.6]}, "next_atom_beyond_those_A": 3.0, "Voronoi_volume_A3": 16.2, "Bader_charge_e": 0.07}, "top_over_its_two_ends_eV": {"r²SCAN": [0.54, 0.52]}, "top_over_the_lowest_form_eV": {"r²SCAN": 0.61}}], "lowest_route_in_any_direction": {"hops_in_a_repeat": 6, "repeat_A": 3.2, "highest_hop": 2, "migration_barrier_eV": {"r²SCAN": 0.61, "PBEsol": 0.61, "RPBE": 0.55}}}], "at_the_boundary": [{"defect": "B in place of Si, with one Si vacancy", "searched": {"PET-MAD": {"starts": 96, "forms": 135, "paths": 797}, "r²SCAN": {"forms": 37, "paths": 20, "further_tops_looked_at": 67}}, "forms": [{"form": "A", "B": {"height_A": 0.0, "neighbours_A": {"Si": [2.06], "Mo": [2.23, 2.23, 2.24, 2.27]}, "next_atom_beyond_those_A": 3.3, "Voronoi_volume_A3": 12.9, "from_the_nearest_Si_site_A": 1.71, "Bader_charge_e": -1.06}, "emptiest_Si_site_before_it_was_emptied": {"height_A": 1.13, "neighbours_A": {"Si": [2.26, 2.43, 2.61, 2.61, 2.98, 2.98], "Mo": [2.44, 2.56, 2.73, 2.73]}, "next_atom_beyond_those_A": 3.59, "Voronoi_volume_A3": 13.9}, "nearest_atom_to_that_site_now_A": 1.75, "B_to_that_A": 3.43, "host_atoms_well_off_their_sites": 1, "over_the_lowest_form_eV": {"r²SCAN": 0.0}}, {"form": "B", "B": {"height_A": 0.0, "neighbours_A": {"Si": [2.09], "Mo": [2.24, 2.25, 2.26, 2.26]}, "next_atom_beyond_those_A": 3.28, "Voronoi_volume_A3": 12.9, "from_the_nearest_Si_site_A": 1.85, "Bader_charge_e": -0.96}, "emptiest_Si_site_before_it_was_emptied": {"height_A": 1.13, "neighbours_A": {"Si": [2.26, 2.43, 2.61, 2.61, 2.98, 2.98], "Mo": [2.44, 2.56, 2.73, 2.73]}, "next_atom_beyond_those_A": 3.59, "Voronoi_volume_A3": 13.9}, "nearest_atom_to_that_site_now_A": 1.29, "B_to_that_A": 1.86, "host_atoms_well_off_their_sites": 2, "over_the_lowest_form_eV": {"r²SCAN": 0.1}}, {"form": "C", "B": {"height_A": 0.01, "neighbours_A": {"Si": [2.08], "Mo": [2.24, 2.25, 2.26, 2.26]}, "next_atom_beyond_those_A": 3.24, "Voronoi_volume_A3": 12.8, "from_the_nearest_Si_site_A": 1.85, "Bader_charge_e": -0.98}, "emptiest_Si_site_before_it_was_emptied": {"height_A": 3.56, "neighbours_A": {"Si": [2.43, 2.55, 2.56, 2.65, 2.65], "Mo": [2.53, 2.59, 2.59, 2.63, 2.64]}, "next_atom_beyond_those_A": 3.13, "Voronoi_volume_A3": 13.0}, "nearest_atom_to_that_site_now_A": 1.95, "B_to_that_A": 6.49, "host_atoms_well_off_their_sites": 1, "over_the_lowest_form_eV": {"r²SCAN": 0.96}}, {"form": "D", "B": {"height_A": 1.66, "neighbours_A": {"Si": [2.17, 2.19, 2.49, 2.75], "Mo": [2.31, 2.4, 2.52, 2.56]}, "next_atom_beyond_those_A": 3.16, "Voronoi_volume_A3": 12.2, "from_the_nearest_Si_site_A": 0.42, "Bader_charge_e": -0.78}, "emptiest_Si_site_before_it_was_emptied": {"height_A": 1.13, "neighbours_A": {"Si": [2.26, 2.43, 2.61, 2.61, 2.98, 2.98], "Mo": [2.44, 2.56, 2.73, 2.73]}, "next_atom_beyond_those_A": 3.59, "Voronoi_volume_A3": 13.9}, "nearest_atom_to_that_site_now_A": 1.73, "B_to_that_A": 3.71, "host_atoms_well_off_their_sites": 2, "over_the_lowest_form_eV": {"r²SCAN": 1.43}}, {"form": "E", "B": {"height_A": 0.0, "neighbours_A": {"Si": [2.09], "Mo": [2.24, 2.24, 2.25, 2.28]}, "next_atom_beyond_those_A": 3.24, "Voronoi_volume_A3": 13.0, "from_the_nearest_Si_site_A": 1.82, "Bader_charge_e": -0.97, "moment_muB": 0.0}, "emptiest_Si_site_before_it_was_emptied": {"height_A": 4.74, "neighbours_A": {"Mo": [2.54, 2.61, 2.61, 2.62, 2.63], "Si": [2.55, 2.56, 2.63, 2.63, 2.65, 3.2, 3.2, 3.23, 3.23]}, "next_atom_beyond_those_A": 4.11, "Voronoi_volume_A3": 13.3}, "nearest_atom_to_that_site_now_A": 2.31, "B_to_that_A": 6.6, "host_atoms_well_off_their_sites": 1, "over_the_lowest_form_eV": {"r²SCAN": 1.85}}, {"form": "F", "B": {"height_A": 1.89, "neighbours_A": {"Si": [2.02, 2.03, 2.14]}, "next_atom_beyond_those_A": 2.42, "Voronoi_volume_A3": 11.9, "from_the_nearest_Si_site_A": 1.35, "Bader_charge_e": -1.45, "moment_muB": 0.01}, "emptiest_Si_site_before_it_was_emptied": {"height_A": 1.34, "neighbours_A": {"Si": [2.59, 2.61, 2.61, 2.69, 2.73], "Mo": [2.59, 2.64, 2.64, 2.66, 2.75]}, "next_atom_beyond_those_A": 3.39, "Voronoi_volume_A3": 14.5}, "nearest_atom_to_that_site_now_A": 1.69, "B_to_that_A": 1.69, "host_atoms_well_off_their_sites": 2, "over_the_lowest_form_eV": {"r²SCAN": 1.91}}], "main_hops": [{"hop": 1, "between_forms": ["D", "F"], "atoms_that_move_A": [["B", 1.87]], "B_at_the_top": {"height_A": 1.88, "neighbours_A": {"Si": [2.1, 2.12, 2.4], "Mo": [2.28, 2.33]}, "next_atom_beyond_those_A": 2.65, "Voronoi_volume_A3": 12.6, "Bader_charge_e": -0.94}, "top_over_its_two_ends_eV": {"r²SCAN": [0.76, 0.28]}, "top_over_the_lowest_form_eV": {"r²SCAN": 2.19}}, {"hop": 2, "between_forms": ["E", "C"], "atoms_that_move_A": [["Si", 2.28]], "Si_at_the_top": {"height_A": 3.98, "neighbours_A": {"Mo": [2.35, 2.38, 2.38, 2.38]}, "next_atom_beyond_those_A": 2.79, "Voronoi_volume_A3": 16.3, "Bader_charge_e": 0.09}, "top_over_its_two_ends_eV": {"r²SCAN": [0.71, 1.6]}, "top_over_the_lowest_form_eV": {"r²SCAN": 2.56}}], "lowest_route_along_[1-10]": {"hops_in_a_repeat": 13, "repeat_A": {"[1-10]": 4.53, "[11-1]": 0.0}, "highest_hop": 1}, "lowest_route_along_[11-1]": {"hops_in_a_repeat": 17, "repeat_A": {"[1-10]": 4.53, "[11-1]": 4.52}, "highest_hop": 2, "migration_barrier_eV": {"r²SCAN": 2.56, "PBEsol": 2.53, "RPBE": 2.26}}}], "result": {"in the perfect crystal": {"migration_barrier_eV": {"r²SCAN": 0.61, "PBEsol": 0.61, "RPBE": 0.55}}, "along [11-1]": {"migration_barrier_eV": {"r²SCAN": 2.56, "PBEsol": 2.53, "RPBE": 2.26}}, "segregation_energy_eV_negative_if_bound": {"r²SCAN": -3.17, "PBEsol": -3.24, "RPBE": -2.91}, "with_the_segregation_energy_counted": {"about": "That difference plus the segregation energy is the change in the activation energy of the flux that this defect carries, while it's dilute and in equilibrium with the perfect crystal. A strongly bound one soon fills its sites, and then gains less. Another defect may carry more."}, "log10_rates": {"about": "The common logarithm of (kT/h) exp(−E/kT), per second, with that migration barrier as E. The prefactor is assumed, and entropies and correlation are left out, so it may be off by a few powers of ten. It's for a defect that is already there.", "at_100_C": {"perfect crystal": {"r²SCAN": 4.7, "PBEsol": 4.7, "RPBE": 5.5, "spread": 0.8}}, "at_400_C": {"perfect crystal": {"r²SCAN": 8.6, "PBEsol": 8.6, "RPBE": 9.0, "spread": 0.4}}}}, "structures": {"of": "B in place of Si, with one Si vacancy, at the boundary, relaxed in r²SCAN", "cell_A": [[9.056, 0.0, 0.0], [4.528, 9.0347, 0.0], [0.0, 0.0, 28.2001]], "boundary_at_z_A": 14.1, "symbols": "Mo Mo Mo Mo Si Si Si Si Si Si Si Si Si Si Si Si Si Si Si Si Mo Mo Mo Mo Mo Mo Mo Mo Mo Mo Mo Mo Mo Mo Mo Mo Mo Mo Mo Mo Mo Mo Mo Mo Mo Mo Mo Mo Mo Mo Mo Mo Mo Mo Mo Mo Mo Mo Mo Mo Mo Mo Mo Mo Mo Mo Mo Mo Mo Mo Mo Mo Si Si Si Si Si Si Si Si Si Si Si Si Si Si Si Si Si Si Si Si Si Si Si Si Si Si Si Si Si Si Si Si Si Si Si Si Si Si Si Si Si Si Si Si Si Si Si Si Si Si Si Si Si Si Si Si Si Si Si Si Si Si Si Si Si Si Si Si Si Si Si Si Si Si Si Si Si Si Si Si Si Si Si Si Si Si Si Si Si Si Si Si Si Si B", "lowest_form_A": [[1.13, 0.52, 0.0], [5.66, 0.52, 0.0], [5.66, 5.03, 0.0], [10.19, 5.03, 0.0], [3.4, 4.01, 1.13], [1.13, 2.73, 1.34], [1.13, 2.73, 26.86], [3.4, 4.01, 27.07], [7.92, 4.01, 1.13], [5.66, 2.73, 1.34], [5.66, 2.73, 26.86], [7.92, 4.01, 27.07], [7.92, 8.53, 1.13], [5.66, 7.25, 1.34], [5.66, 7.25, 26.86], [7.92, 8.53, 27.07], [12.45, 8.53, 1.13], [10.19, 7.25, 1.34], [10.19, 7.25, 26.86], [12.45, 8.53, 27.07], [3.4, 1.69, 2.22], [1.13, 2.82, 4.12], [3.4, 3.96, 6.12], [1.13, 0.56, 8.05], [3.39, 1.7, 10.05], [1.13, 2.81, 11.92], [3.44, 3.91, 14.1], [1.13, 2.8, 16.28], [3.4, 1.68, 18.15], [1.13, 0.56, 20.15], [3.4, 3.95, 22.08], [1.13, 2.82, 24.08], [3.4, 1.69, 25.98], [7.92, 1.69, 2.22], [5.66, 2.82, 4.12], [7.92, 3.96, 6.12], [5.66, 0.56, 8.08], [7.93, 1.7, 10.05], [5.66, 2.84, 12.05], [7.88, 3.91, 14.1], [5.66, 2.77, 16.16], [7.92, 1.68, 18.15], [5.66, 0.56, 20.12], [7.92, 3.95, 22.08], [5.66, 2.82, 24.08], [7.92, 1.69, 25.98], [7.92, 6.21, 2.22], [5.66, 7.34, 4.12], [7.92, 8.47, 6.12], [5.66, 5.08, 8.08], [7.91, 6.2, 10.06], [5.66, 7.34, 11.98], [7.82, 8.48, 14.12], [5.66, 7.33, 16.23], [7.92, 6.2, 18.14], [5.66, 5.07, 20.11], [7.92, 8.46, 22.08], [5.66, 7.34, 24.08], [7.92, 6.21, 25.98], [12.45, 6.21, 2.22], [10.19, 7.34, 4.12], [12.45, 8.47, 6.12], [10.19, 5.08, 8.05], [12.46, 6.2, 10.06], [10.19, 7.29, 11.94], [12.56, 8.48, 14.12], [10.19, 7.32, 16.21], [12.45, 6.2, 18.14], [10.19, 5.08, 20.15], [12.45, 8.46, 22.08], [10.19, 7.34, 24.08], [12.45, 6.21, 25.98], [1.13, 0.56, 2.77], [3.4, 3.96, 3.58], [3.4, 1.7, 4.78], [1.13, 0.55, 5.45], [1.13, 2.83, 6.74], [3.4, 1.69, 7.45], [3.4, 3.96, 8.76], [1.13, 2.82, 9.4], [1.13, 0.54, 10.58], [3.42, 3.95, 11.43], [1.13, 0.5, 12.97], [1.13, 0.49, 15.22], [3.42, 1.7, 15.42], [3.42, 3.94, 16.76], [1.13, 0.54, 17.62], [1.13, 2.81, 18.8], [3.4, 3.96, 19.44], [3.4, 1.68, 20.75], [1.13, 2.83, 21.45], [1.13, 0.55, 22.75], [3.4, 1.7, 23.42], [3.4, 3.95, 24.62], [1.13, 0.56, 25.43], [5.66, 0.56, 2.78], [7.92, 3.96, 3.58], [7.92, 1.7, 4.78], [5.66, 0.56, 5.47], [5.66, 2.83, 6.76], [7.92, 1.69, 7.45], [7.91, 3.96, 8.76], [5.66, 2.81, 9.44], [5.66, 0.61, 10.82], [7.9, 3.95, 11.43], [7.96, 1.72, 12.76], [3.35, 1.72, 12.76], [5.66, 0.4, 14.72], [7.9, 1.7, 15.42], [7.9, 3.94, 16.76], [5.66, 0.58, 17.41], [5.66, 2.8, 18.76], [7.91, 3.96, 19.44], [7.92, 1.68, 20.75], [5.66, 2.83, 21.44], [5.66, 0.55, 22.73], [7.92, 1.7, 23.42], [7.92, 3.95, 24.62], [5.66, 0.56, 25.42], [5.66, 5.08, 2.78], [7.92, 8.48, 3.58], [7.92, 6.22, 4.78], [5.66, 5.07, 5.46], [5.66, 7.35, 6.76], [7.92, 6.2, 7.45], [7.93, 8.49, 8.77], [5.66, 7.31, 9.42], [5.66, 5.06, 10.76], [7.96, 8.48, 11.45], [7.91, 6.26, 12.76], [5.66, 5.8, 14.1], [7.9, 6.24, 15.44], [7.93, 8.46, 16.79], [5.66, 5.06, 17.43], [5.66, 7.3, 18.78], [7.93, 8.48, 19.44], [7.92, 6.2, 20.75], [5.66, 7.34, 21.44], [5.66, 5.07, 22.74], [7.92, 6.22, 23.42], [7.92, 8.47, 24.62], [5.66, 5.08, 25.42], [10.19, 5.08, 2.77], [12.45, 8.48, 3.58], [12.45, 6.22, 4.78], [10.19, 5.07, 5.45], [10.19, 7.36, 6.76], [12.45, 6.2, 7.45], [12.44, 8.49, 8.77], [10.19, 7.36, 9.43], [10.19, 5.1, 10.59], [12.41, 8.48, 11.45], [12.46, 6.26, 12.76], [10.19, 5.01, 12.97], [10.19, 4.99, 15.22], [12.48, 6.24, 15.44], [12.44, 8.46, 16.79], [10.19, 5.07, 17.61], [10.19, 7.35, 18.76], [12.44, 8.48, 19.44], [12.45, 6.2, 20.75], [10.19, 7.35, 21.44], [10.19, 5.07, 22.75], [12.45, 6.22, 23.42], [12.45, 8.47, 24.62], [10.19, 5.08, 25.43], [5.66, 3.74, 14.1]], "top_of_the_easiest_route_A": [[1.13, 0.52, 0.0], [5.66, 0.52, 0.0], [5.66, 5.03, 0.0], [10.19, 5.03, 0.0], [3.4, 4.01, 1.13], [1.13, 2.73, 1.34], [1.13, 2.73, 26.86], [3.4, 4.01, 27.07], [7.92, 4.01, 1.13], [5.66, 2.73, 1.34], [5.66, 2.73, 26.86], [7.92, 4.01, 27.07], [7.92, 8.53, 1.13], [5.66, 7.25, 1.34], [5.66, 7.25, 26.86], [7.92, 8.53, 27.07], [12.45, 8.53, 1.13], [10.19, 7.25, 1.34], [10.19, 7.25, 26.86], [12.45, 8.53, 27.07], [3.4, 1.69, 2.21], [1.13, 2.82, 4.11], [3.39, 3.96, 6.12], [1.13, 0.56, 8.07], [3.38, 1.69, 10.06], [1.16, 2.83, 11.91], [3.26, 3.98, 14.16], [1.14, 2.84, 16.27], [3.4, 1.68, 18.15], [1.13, 0.55, 20.12], [3.4, 3.95, 22.09], [1.13, 2.82, 24.09], [3.4, 1.69, 25.99], [7.92, 1.69, 2.21], [5.66, 2.82, 4.11], [7.92, 3.96, 6.12], [5.65, 0.57, 8.04], [7.94, 1.68, 10.04], [5.71, 2.81, 11.93], [8.04, 3.95, 14.12], [5.69, 2.82, 16.23], [7.92, 1.68, 18.15], [5.66, 0.56, 20.16], [7.93, 3.95, 22.08], [5.66, 2.82, 24.09], [7.92, 1.69, 25.99], [7.92, 6.21, 2.21], [5.66, 7.34, 4.12], [7.92, 8.47, 6.12], [5.66, 5.08, 8.07], [7.93, 6.21, 10.03], [5.65, 7.34, 12.0], [7.97, 8.48, 14.07], [5.65, 7.28, 16.2], [7.92, 6.2, 18.16], [5.66, 5.07, 20.13], [7.92, 8.46, 22.08], [5.66, 7.34, 24.09], [7.92, 6.21, 25.99], [12.45, 6.21, 2.21], [10.19, 7.34, 4.11], [12.45, 8.47, 6.12], [10.19, 5.08, 8.04], [12.44, 6.21, 10.05], [10.17, 7.32, 11.91], [12.25, 8.39, 14.09], [10.17, 7.31, 16.3], [12.45, 6.2, 18.16], [10.19, 5.07, 20.16], [12.45, 8.47, 22.08], [10.19, 7.34, 24.09], [12.45, 6.21, 25.99], [1.13, 0.56, 2.77], [3.4, 3.96, 3.57], [3.4, 1.7, 4.77], [1.13, 0.55, 5.45], [1.13, 2.83, 6.74], [3.39, 1.68, 7.42], [3.4, 3.97, 8.77], [1.13, 2.79, 9.37], [1.08, 0.53, 10.73], [3.48, 3.92, 11.51], [1.85, 1.82, 14.01], [1.01, -0.34, 14.18], [3.55, 1.72, 15.58], [3.41, 3.96, 16.81], [1.12, 0.54, 17.44], [1.13, 2.78, 18.81], [3.4, 3.96, 19.46], [3.4, 1.68, 20.77], [1.13, 2.82, 21.46], [1.13, 0.55, 22.74], [3.4, 1.7, 23.43], [3.4, 3.95, 24.63], [1.13, 0.56, 25.43], [5.66, 0.56, 2.77], [7.92, 3.96, 3.57], [7.92, 1.7, 4.77], [5.66, 0.56, 5.44], [5.66, 2.84, 6.75], [7.92, 1.69, 7.44], [7.92, 3.97, 8.75], [5.65, 2.85, 9.43], [5.66, 0.6, 10.59], [7.88, 3.96, 11.44], [7.95, 1.72, 12.78], [5.58, 0.53, 12.95], [5.69, 0.47, 15.21], [7.98, 1.71, 15.4], [7.93, 3.95, 16.79], [5.67, 0.55, 17.62], [5.67, 2.83, 18.78], [7.92, 3.96, 19.46], [7.92, 1.68, 20.76], [5.66, 2.83, 21.45], [5.66, 0.55, 22.76], [7.92, 1.7, 23.43], [7.92, 3.95, 24.63], [5.66, 0.56, 25.43], [5.66, 5.08, 2.77], [7.92, 8.47, 3.57], [7.92, 6.22, 4.77], [5.66, 5.07, 5.46], [5.66, 7.35, 6.75], [7.92, 6.2, 7.44], [7.91, 8.48, 8.74], [5.66, 7.32, 9.44], [7.94, 8.43, 11.38], [7.94, 6.24, 12.77], [5.65, 5.12, 10.78], [5.67, 4.92, 14.68], [7.9, 6.24, 15.4], [7.9, 8.44, 16.79], [5.67, 5.09, 17.44], [5.66, 7.32, 18.77], [7.92, 8.47, 19.46], [7.92, 6.2, 20.76], [5.66, 7.34, 21.45], [5.66, 5.07, 22.74], [7.92, 6.21, 23.43], [7.92, 8.47, 24.63], [5.66, 5.08, 25.43], [10.19, 5.08, 2.77], [12.45, 8.47, 3.57], [12.45, 6.22, 4.77], [10.19, 5.07, 5.44], [10.19, 7.35, 6.74], [12.46, 6.2, 7.44], [12.46, 8.48, 8.75], [10.19, 7.34, 9.39], [10.2, 5.06, 10.57], [12.44, 8.47, 11.44], [12.42, 6.22, 12.75], [10.18, 5.02, 12.96], [10.17, 5.02, 15.23], [12.44, 6.21, 15.41], [12.46, 8.45, 16.78], [10.19, 5.06, 17.63], [10.18, 7.32, 18.82], [12.46, 8.47, 19.45], [12.46, 6.2, 20.76], [10.19, 7.34, 21.46], [10.19, 5.07, 22.76], [12.45, 6.21, 23.43], [12.45, 8.47, 24.63], [10.19, 5.08, 25.43], [2.83, 1.23, 12.22]]}, "run_times": ["search for forms and paths on the learned potential PET-MAD (167 atoms): 7,416 s on 16 vCPUs (AMD EPYC).", "r²SCAN relaxations of forms, paths and saddles in the DFT code, 21 runs (167 atoms): 14 to 302 s each on one H100.", "force constants on the learned potential PET-MAD, from which DFT's optimiser starts, 18 runs (167 atoms): 39 to 339 s each on 8 vCPUs (AMD EPYC, Intel Xeon).", "search for forms and paths on the learned potential PET-MAD, 18 runs (80 to 167 atoms): 2 to 2,137 s each on 8 vCPUs (AMD EPYC, Intel Xeon).", "r²SCAN single point, with a search for lower electronic states, in the DFT code, 9 runs (167 atoms): 45 to 59 s each on one H100.", "PBEsol stresses of the perfect crystal, for its lattice, in the DFT code (3 atoms): 20 s on 16 vCPUs (AMD EPYC).", "PBEsol single point, with a search for lower electronic states, in the DFT code, 5 runs (167 atoms): 21 to 28 s each on one H100.", "RPBE stresses of the perfect crystal, for its lattice, in the DFT code (3 atoms): 19 s on 16 vCPUs (AMD EPYC).", "RPBE single point, with a search for lower electronic states, in the DFT code, 5 runs (167 atoms): 21 to 36 s each on one H100.", "r²SCAN single point, with a search for lower electronic states, in the DFT code (168 atoms): 41 s on one H200.", "PBEsol single point, with a search for lower electronic states, in the DFT code (168 atoms): 19 s on one H200.", "RPBE single point, with a search for lower electronic states, in the DFT code (168 atoms): 21 s on one H200.", "r²SCAN relaxations of forms, paths and saddles in the DFT code, 5 runs (80 atoms): 239 to 729 s each on 8 vCPUs (AMD EPYC, AMD EPYC 9755).", "r²SCAN single point, with a search for lower electronic states, in the DFT code, 9 runs (80 to 81 atoms): 231 to 466 s each on 8 vCPUs (AMD EPYC, AMD EPYC 9755).", "PBEsol single point, with a search for lower electronic states, in the DFT code, 4 runs (80 to 81 atoms): 78 to 144 s each on 8 vCPUs (AMD EPYC, Intel Xeon).", "RPBE single point, with a search for lower electronic states, in the DFT code, 4 runs (80 to 81 atoms): 77 to 296 s each on 8 vCPUs (AMD EPYC)."]}